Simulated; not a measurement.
{"property": "ideal tensile strength", "host": "ZrC", "host_structure": "rock-salt", "load": "tension along [1 1 1]", "series": ["Ideal strengths of rock-salt ZrC", "The ideal strength of rock-salt crystals in tension along [1 1 1]"], "definition": "The crystal is stretched along [1 1 1], which is z, with its atoms and the other five stresses relaxed. The x axis is along [1 -1 0]. The ideal strength is the first peak of the true stress against the engineering strain, along a path that keeps the cell's periodicity and the symmetry that the load leaves. It is an upper bound for a crystal with no defects, and real ones usually fail far below it.", "method": "r²SCAN, PBEsol and RPBE each relaxed the crystal and followed its own path, in VASP 6.6.1 (a patched build), in a cell of 2 atoms with 5,832 k-points and Methfessel–Paxton smearing of 0.2 eV. All values are from plane waves to 600 eV and the PAW datasets Zr_sv_GW and C_GW_new. Stresses were corrected for the basis's Pulay stress. An optimiser of ours relaxed whatever the load's symmetry leaves free, until what was left should change the stress by about 1% or 0.02 GPa, though a point, even the peak, can be some 6% high where the crystal is about to give way. The highest point was then nudged, within that symmetry, and relaxed again more tightly. A fall of under 2% or 0.12 GPa isn't counted as a peak. The peak is the highest calculated point, so its strain can be off by half a step, and its stress can be about 2% low. The runs had no spin, and at the highest stress a start from parallel moments found no lower state. r²SCAN's path was tested near its highest stress, and further back if it was unstable there. The test took the phonons by finite displacements (Phonopy), at the 16 wavevectors of a supercell of 32 atoms with 160 k-points, and long waves in every direction from the elastic constants under that stress. It misses instabilities at other wavevectors, and any that has healed by that strain. Wavevectors are in the conventional cell's reciprocal vectors. There is no spin–orbit coupling, zero-point motion or temperature.", "known_errors": "On the cases calculated so far, the main method missed its check against published measurements, most of them taken from abstracts or at second hand: the limit in tension should be at least the strength of the best whiskers, nanowires and sheets, and was 2.4 times that at the median of 31 axes. But it was over 10% below in 5, mostly fcc metals along [1 1 0], whose measurements are themselves doubtful. Over all, the order was right in 84% of the pairs whose measurements differ by over 30%. In a sample of cases, a finer k-mesh with less smearing moved most peaks by under 1%, but several metals' by up to 7%. Where a curve pauses, the mesh can also decide whether that pause counts as the first peak, and so change the value severalfold. Single points in a second code, our DFT code, on the same structures gave most peak stresses within 2%, and all over 1 GPa within 6%. A metal's first slope is less certain than its peak. ", "peak_stress_GPa": {"r2SCAN": 80.2, "PBEsol": 78.3, "RPBE": 71.7}, "agreement": "The methods span 8.5 GPa, or 11% of their mean size.", "strain_at_the_peak_percent": {"r2SCAN": 35.0, "PBEsol": 35.0, "RPBE": 35.0}, "how_the_path_ends": {"r2SCAN, PBEsol and RPBE": "The stress passes through a smooth peak."}, "earlier_instability": "In r²SCAN the path becomes unstable at about 16.1% strain and 56.3 GPa, which is 70% of its highest stress, by a soft phonon at q = (0, 0.5, -0.5). Beyond that the crystal would leave this path. It may fail there, or turn into a less symmetric form that carries more, which wasn't followed.", "peak_stress_over_modulus_under_this_load_r2SCAN": 0.202, "unstrained_crystal": {"space_group": "Fm-3m (225)", "conventional_cell_to_which_the_indices_refer": {"r2SCAN": {"a_ang": 4.712}, "PBEsol": {"a_ang": 4.671}, "RPBE": {"a_ang": 4.734}}, "modulus_under_this_load_from_the_elastic_constants_r2SCAN_GPa": 397, "the_same_from_a_parabola_through_the_path's_first_three_points_r2SCAN_GPa": 396, "structure_r2SCAN": {"cell_ang": [[-1.666, -0.962, 2.721], [1.666, -0.962, 2.721], [0.0, 1.924, 2.721]], "atoms_ang": ["Zr 0.000 0.000 0.000", "C 0.000 0.000 4.081"]}}, "path_r2SCAN": {"columns": ["strain_percent", "stress_GPa", "energy_meV_per_atom", "volume_change_percent", "strain_along_x_percent", "strain_along_y_percent", "the_Zr–C_bond_that_stretches_most_ang"], "rows": ["0.0 | 0.02 | 0.0 | 0.0 | 0.0 | 0.0 | 2.356", "1.0 | 3.99 | 1.6 | 0.6 | -0.2 | -0.2 | 2.361", "2.5 | 9.99 | 10.1 | 1.5 | -0.5 | -0.5 | 2.368", "5.0 | 19.9 | 40.1 | 3.1 | -0.9 | -0.9 | 2.382", "7.5 | 29.3 | 89.2 | 4.8 | -1.3 | -1.3 | 2.397", "10.0 | 38.2 | 156.2 | 6.5 | -1.6 | -1.6 | 2.413", "12.5 | 46.3 | 239.4 | 8.3 | -1.9 | -1.9 | 2.43", "15.0 | 53.5 | 337.3 | 10.1 | -2.1 | -2.1 | 2.448", "17.5 | 59.9 | 447.8 | 11.9 | -2.4 | -2.4 | 2.465", "20.0 | 65.2 | 569.1 | 13.7 | -2.7 | -2.7 | 2.484", "22.5 | 69.7 | 699.2 | 15.4 | -2.9 | -2.9 | 2.502", "25.0 | 73.3 | 836.3 | 17.1 | -3.2 | -3.2 | 2.522", "27.5 | 76.2 | 978.8 | 18.8 | -3.5 | -3.5 | 2.541", "30.0 | 78.2 | 1125.3 | 20.5 | -3.7 | -3.7 | 2.561", "32.5 | 79.5 | 1274.1 | 22.1 | -4.0 | -4.0 | 2.581", "35.0 | 80.2 | 1423.9 | 23.5 | -4.4 | -4.4 | 2.6", "37.5 | 79.8 | 1572.8 | 24.8 | -4.7 | -4.7 | 2.619", "40.0 | 78.0 | 1718.1 | 25.3 | -5.4 | -5.4 | 2.634"]}, "tests_of_stability_r2SCAN": {"columns": ["strain_percent", "lowest_phonon", "stiffness_of_the_softest_long_wave_GPa"], "rows": ["12.5 | 2.45 THz at q = (0, 0.5, -0.5) | 75.3", "15.0 | 1.31 THz at q = (0, 0.5, -0.5) | 53.1", "17.5 | 1.50i THz at q = (0, 0.5, -0.5) | 31.5", "20.0 | 2.42i THz at q = (0, 0.5, -0.5) | 10.9", "30.0 | 4.09i THz at q = (0, 0.5, -0.5) | -66.8"]}, "path_PBEsol_strain_percent_and_stress_GPa": "0.0 0.01; 1.0 3.81; 2.5 9.52; 5.0 18.9; 7.5 28.0; 10.0 36.5; 12.5 44.3; 15.0 51.3; 17.5 57.4; 20.0 62.7; 22.5 67.2; 25.0 71.0; 27.5 74.0; 30.0 76.2; 32.5 77.7; 35.0 78.3; 37.5 77.5; 40.0 74.7", "path_RPBE_strain_percent_and_stress_GPa": "0.0 0.0; 1.0 3.63; 2.5 9.07; 5.0 18.0; 7.5 26.5; 10.0 34.5; 12.5 41.7; 15.0 48.1; 17.5 53.7; 20.0 58.4; 22.5 62.3; 25.0 65.6; 27.5 68.1; 30.0 70.0; 32.5 71.2; 35.0 71.7; 37.5 71.3; 40.0 69.5", "at_the_highest_stress_r2SCAN": {"space_group": "R-3m (166)", "stresses_xx_yy_zz_yz_xz_xy_GPa_tension_positive": [-0.01, -0.01, 80.2, 0.0, 0.0, 0.0], "bonds_in_the_cell_with_their_lengths_unstrained_and_here_ang": ["6 Zr–C: 2.36 to 2.60"], "structure": {"cell_ang": [[-1.593, -0.92, 3.673], [1.593, -0.92, 3.673], [0.0, 1.84, 3.673]], "atoms_ang": ["Zr 0.000 0.000 0.000", "C 0.000 0.000 5.509"]}}, "run_times": ["r²SCAN relaxation of the crystal, in VASP (2 atoms): 137 s on 16 vCPUs (AMD EPYC).", "r²SCAN relaxations along the path, in VASP (2 atoms): 1,206 s on 16 vCPUs (Intel Xeon).", "r²SCAN single point at the peak, and a trial of moments, in VASP (2 atoms): 292 s on 16 vCPUs (Intel Xeon).", "r²SCAN phonons and stiffness of the unstrained crystal, in VASP (32 atoms): 1,185 s on 32 vCPUs (Intel Xeon).", "r²SCAN phonons and stiffness of the strained crystal, in VASP, 5 runs (32 atoms): 1,382 to 2,459 s each on 32 vCPUs (AMD EPYC, Intel Xeon).", "PBEsol relaxation of the crystal, in VASP (2 atoms): 30 s on 16 vCPUs (Intel Xeon).", "PBEsol relaxations along the path, in VASP (2 atoms): 389 s on 16 vCPUs (Intel Xeon).", "RPBE relaxation of the crystal, in VASP (2 atoms): 32 s on 16 vCPUs (AMD EPYC).", "RPBE relaxations along the path, in VASP (2 atoms): 534 s on 16 vCPUs (AMD EPYC)."]}